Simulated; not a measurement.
{"material": "Fm-3m PbS(110) on Pm-3m K₃AuO(110)", "family": "junctions of semiconductors and insulators", "design": {"substrate": "K3AuO", "film": "PbS", "fit": 1}, "method": "One abrupt interface between two stoichiometric slabs in vacuum, at 0 K, with the film strained to the substrate. Indices are on the axes of each space group's standard setting. Each crystal was relaxed beforehand in r²SCAN+rVV10 in VASP. The learned potential PET-MAD ranked its faces and endings, and with D3 chose the arrangement, and but for magnetic metals and some other magnets set the film's thinning and inner displacements and each slab's far face, which DFT holds as they are. r²SCAN+rVV10 in our DFT code (PAW, 480 eV, dipole correction) relaxed up to 6 Å on each side of the interface, and the same atoms of each slab alone, for up to three pairs of endings. The values are those of the pair with the highest work of separation less the cost of its two cuts, which is the potential's less what the bare slabs gain in DFT. Band edges are those of the unstrained bulk crystals in HSE06, plus any spin–orbit shift, lined up by the atoms' potentials in each slab's middle, and followed to the interface along any field there. The spin–orbit shifts of PbS are HSE06's own, on that build. They're how far the whole zone's edges move, against the mean potential, when the coupling is turned on. The spin–orbit shifts of K₃AuO are from r²SCAN in VASP.", "check_against_measurements": {"summary": "The valence offsets were compared with published measurements on 103 pairs, whatever face was measured, and the conduction offsets on 40, many of them derived from measured gaps. They were 0.91 and 0.93 eV off (root mean square). Half of the valence offsets were within 0.38 eV, but 19 missed by over 1 eV, and the worst by 3.9 eV. Sorted afterwards, those with a face that is said to be made neutral by a partly filled plane, or with a warning of a field, did no better than predicting no change, and those with a gap of over 6 eV were about 1.2 eV off. The work and the dipole are unchecked. About a fifth of the library was added after this comparison: most of its magnets, ordered alloys and semimetals, every crystal of over 24 atoms, and those with Pr, Nd or a noble gas.", "properties": {"valence offset": {"bar": "missed, with a mean error in a change of 0.92 eV, against a bar of 0.35 and 1.76 for predicting no change", "least_change_taken_as_resolved": "0.95 eV"}, "conduction offset": {"bar": "missed, with a mean error in a change of 0.70 eV, against a bar of 0.35 and 1.42 for predicting no change", "least_change_taken_as_resolved": "0.95 eV"}}}, "known_limit": "Our DFT code often warns that a k-mesh, which is shifted off Γ, lacks the crystal's symmetry. For 107 bulk crystals with that warning, the HSE06 gaps were within 0.1 eV of VASP's. Its effect on the slabs is untested.", "warnings": ["Nothing tests how far the two crystals would react in time, or whether this interface could be grown. Other faces, endings or oxygen contents can give very different values."], "caution": "Some of these results are doubtful; see the notes after them.", "substrate": {"formula": "K3AuO", "space_group": "Pm-3m", "lattice_lengths_A": [5.185, 5.185, 5.185], "face": "(110)", "cells_in_the_ending": 1, "outer_planes_before_relaxing": "K, KAuO at 1.8 Å (the cut goes through a plane of K₂, and leaves it partly filled, with K)", "on_the_relaxed_bare_face": "each element's outermost atom lies at a depth of 0.0 Å for K, 1.4 Å for O and 1.6 Å for Au", "hse06_gap_eV": 1.41, "r2scan_rvv10_gap_without_spin_orbit_coupling_eV": 0.65, "spin_orbit_coupling_included": true, "bare_ionisation_energy_eV": 2.37, "bare_electron_affinity_eV": 0.96}, "film": {"formula": "PbS", "space_group": "Fm-3m", "lattice_lengths_A": [5.944, 5.944, 5.944], "face": "(110)", "cells_in_the_ending": 1, "outer_planes_before_relaxing": "PbS, PbS at 2.1 Å", "on_the_relaxed_bare_face": "each element's outermost atom lies at a depth of 0.0 Å for Pb and 0.1 Å for S", "note": "The lattice lengths are the unstrained crystal's, and the bare levels the strained film's.", "hse06_gap_eV": 0.3, "r2scan_rvv10_gap_without_spin_orbit_coupling_eV": 0.59, "spin_orbit_coupling_included": true, "bare_ionisation_energy_eV": 4.57, "bare_electron_affinity_eV": 4.27}, "fit": "3 cells of PbS(110) on 2 of K₃AuO(110), with [1-1-2] along [1-10], in 76.1 Å² and 126 atoms; the film is strained by +0.7% and +0.7% in the plane and −0.6% along its normal", "values": {"valence_offset_eV": 0.17, "conduction_offset_eV": -0.94, "work_of_separation_J_per_m2": 0.75, "shortest_distance_across_A": 2.14, "interface_dipole_eV": 2.38, "alignment": "straddling (type I), with the lower conduction edge in PbS and the higher valence edge in PbS"}, "standard_errors": {}, "definitions": {"valence_offset_eV": "The film's valence edge less the substrate's.", "conduction_offset_eV": "The film's conduction edge less the substrate's.", "work_of_separation_J_per_m2": "The energy to part the interface into two relaxed slabs, with the film still strained.", "shortest_distance_across_A": "The shortest distance between an atom of the substrate and one of the film.", "interface_dipole_eV": "How far joining raises the film's levels against the substrate's, from where a common vacuum level puts them."}, "search": ["the learned potential PET-MAD, with D3's dispersion, relaxed 32 placings, and has a work of separation of 0.79 J/m² for this one", "K₃AuO ends, before relaxing and in one cell of its face, in K, KAuO at 1.8 Å (the cut goes through a plane of K₂, and leaves it partly filled, with K)", "PbS ends, before relaxing and in one cell of its face, in PbS, PbS at 2.1 Å"], "other_endings": [], "bonding": "shortest distance across 2.14 Å (Pb–O, the film's atom first); contacts within 1.17 times their covalent radii and 0.7 Å of both atoms' shortest: Pb–O 1.3 per nm² at 2.14 Å, S–K 6.6 per nm² at 3.02–3.14 Å, Pb–K 3.9 per nm² at 3.43–3.63 Å", "structure": {"cell_A": [[0.0, 7.333, 0.0], [-10.371, 0.0, 0.0], [0.0, 0.0, 57.6]], "symbols": "K K Au O K K K Au O K K K Au O K K K Au O K K K Au O K K K Au O K K K Au O K K K Au O K K K Au O K K K Au O K K K Au O K K K Au O K Pb S Pb S Pb S Pb S Pb S Pb S Pb S Pb S Pb S Pb S Pb S Pb S Pb S Pb S Pb S Pb S Pb S Pb S Pb S Pb S Pb S Pb S Pb S Pb S Pb S Pb S Pb S Pb S Pb S Pb S Pb S Pb S Pb S", "substrate_atoms": 60, "positions_from_the_learned_potential_A": [[-2.6, 2.06, 6.96], [-5.18, 6.96, 8.32], [-5.19, 3.42, 8.6], [-2.6, 0.08, 8.35], [-2.6, 5.34, 10.01], [-2.59, 1.65, 10.4], [-5.19, 3.67, 12.03], [-5.19, 0.0, 12.03], [-2.59, 3.67, 12.03], [-2.59, 1.83, 13.86], [-2.59, 5.5, 13.86], [-5.19, 0.0, 15.7], [-5.19, 3.67, 15.7], [-2.59, 0.0, 15.7], [-2.59, 5.5, 17.53], [-2.59, 1.83, 17.53], [-5.19, 3.67, 19.36], [-5.19, 0.0, 19.36], [-2.59, 3.67, 19.36], [-2.59, 1.83, 21.2], [-2.59, 5.5, 21.2], [-5.17, 0.01, 22.97], [-5.06, 3.6, 23.0], [-2.61, 7.33, 23.15], [-2.69, 5.38, 24.81], [-2.67, 1.75, 24.99], [-5.38, 3.17, 27.38], [-5.27, 7.04, 26.57], [-2.56, 3.95, 27.37], [-2.31, 6.54, 27.89], [-7.78, 2.06, 6.96], [-10.37, 6.96, 8.32], [-0.0, 3.42, 8.6], [-7.78, 0.08, 8.35], [-7.78, 5.34, 10.01], [-7.78, 1.65, 10.4], [0.0, 3.67, 12.03], [0.0, 0.0, 12.03], [-7.78, 3.67, 12.03], [-7.78, 1.83, 13.86], [-7.78, 5.5, 13.86], [0.0, 0.0, 15.7], [0.0, 3.67, 15.7], [-7.78, 0.0, 15.7], [-7.78, 5.5, 17.53], [-7.78, 1.83, 17.53], [0.0, 3.67, 19.36], [0.0, 0.0, 19.36], [-7.78, 3.67, 19.36], [-7.78, 1.83, 21.2], [-7.78, 5.5, 21.2], [-10.36, 0.03, 22.98], [-0.13, 3.66, 23.05], [-7.75, 0.01, 22.94], [-7.6, 5.35, 24.59], [-7.59, 1.67, 24.95], [-10.22, 3.52, 26.53], [-10.23, 0.11, 26.24], [-7.75, 3.71, 26.45], [-8.05, 5.6, 28.01], [-5.24, 5.92, 50.64], [-3.7, 0.76, 50.56], [-5.33, 2.12, 48.73], [-7.08, 6.97, 48.81], [-5.36, 5.74, 46.43], [-3.51, 1.02, 46.41], [-5.3, 2.16, 44.42], [-7.03, 7.05, 44.42], [-5.3, 5.82, 42.34], [-3.57, 0.94, 42.34], [-5.3, 2.16, 40.25], [-7.03, 7.05, 40.25], [-5.3, 5.82, 38.16], [-3.57, 0.94, 38.16], [-5.3, 2.16, 36.07], [-7.03, 7.05, 36.07], [-5.25, 5.91, 34.04], [-3.61, 0.83, 34.06], [-5.29, 2.33, 31.87], [-7.04, 7.18, 31.65], [-5.23, 6.18, 29.86], [-3.69, 1.02, 29.91], [-8.69, 1.03, 50.64], [-7.16, 3.2, 50.56], [-8.79, 4.56, 48.73], [-0.17, 2.08, 48.81], [-8.82, 0.85, 46.43], [-6.97, 3.47, 46.41], [-8.76, 4.6, 44.42], [-0.11, 2.16, 44.42], [-8.76, 0.94, 42.34], [-7.03, 3.38, 42.34], [-8.76, 4.6, 40.25], [-0.11, 2.16, 40.25], [-8.76, 0.94, 38.16], [-7.03, 3.38, 38.16], [-8.76, 4.6, 36.07], [-0.11, 2.16, 36.07], [-8.74, 1.04, 34.0], [-7.09, 3.32, 34.08], [-8.85, 4.67, 31.83], [-10.33, 2.13, 31.89], [-8.72, 1.27, 29.89], [-7.08, 3.39, 30.04], [-1.78, 3.47, 50.64], [-0.24, 5.64, 50.56], [-1.88, 7.0, 48.73], [-3.62, 4.52, 48.81], [-1.91, 3.29, 46.43], [-0.05, 5.91, 46.41], [-1.84, 7.05, 44.42], [-3.57, 4.6, 44.42], [-1.84, 3.38, 42.34], [-0.11, 5.82, 42.34], [-1.84, 7.05, 40.25], [-3.57, 4.6, 40.25], [-1.84, 3.38, 38.16], [-0.11, 5.82, 38.16], [-1.84, 7.05, 36.07], [-3.57, 4.6, 36.07], [-1.79, 3.42, 34.01], [-0.25, 5.75, 34.04], [-1.79, 7.05, 31.77], [-3.62, 4.75, 31.55], [-1.98, 3.38, 29.35], [-0.17, 5.71, 29.87]], "relaxed_positions_A": [[-2.6, 2.06, 6.96], [-5.18, 6.96, 8.32], [-5.19, 3.42, 8.6], [-2.6, 0.08, 8.35], [-2.6, 5.34, 10.01], [-2.59, 1.65, 10.4], [-5.19, 3.67, 12.03], [-5.19, 0.0, 12.03], [-2.59, 3.67, 12.03], [-2.59, 1.83, 13.86], [-2.59, 5.5, 13.86], [-5.19, 0.0, 15.7], [-5.19, 3.67, 15.7], [-2.59, 0.0, 15.7], [-2.59, 5.5, 17.53], [-2.59, 1.83, 17.53], [-5.19, 3.67, 19.36], [-5.19, 0.0, 19.36], [-2.59, 3.67, 19.36], [-2.59, 1.83, 21.2], [-2.59, 5.5, 21.2], [-5.18, 0.01, 22.97], [-5.05, 3.6, 22.96], [-2.61, 7.32, 23.15], [-2.71, 5.37, 24.82], [-2.68, 1.75, 25.0], [-5.39, 3.16, 27.42], [-5.25, 7.06, 26.54], [-2.57, 3.96, 27.38], [-2.31, 6.55, 27.89], [-7.78, 2.06, 6.96], [-10.37, 6.96, 8.32], [-0.0, 3.42, 8.6], [-7.78, 0.08, 8.35], [-7.78, 5.34, 10.01], [-7.78, 1.65, 10.4], [0.0, 3.67, 12.03], [0.0, 0.0, 12.03], [-7.78, 3.67, 12.03], [-7.78, 1.83, 13.86], [-7.78, 5.5, 13.86], [0.0, 0.0, 15.7], [0.0, 3.67, 15.7], [-7.78, 0.0, 15.7], [-7.78, 5.5, 17.53], [-7.78, 1.83, 17.53], [0.0, 3.67, 19.36], [0.0, 0.0, 19.36], [-7.78, 3.67, 19.36], [-7.78, 1.83, 21.2], [-7.78, 5.5, 21.2], [-10.36, 0.03, 22.99], [-0.14, 3.65, 23.04], [-7.75, 0.01, 22.93], [-7.57, 5.35, 24.58], [-7.59, 1.65, 24.97], [-10.22, 3.51, 26.55], [-10.21, 0.1, 26.23], [-7.75, 3.71, 26.43], [-8.04, 5.57, 28.01], [-5.26, 5.9, 50.63], [-3.72, 0.74, 50.55], [-5.36, 2.1, 48.72], [-7.1, 6.95, 48.8], [-5.38, 5.72, 46.42], [-3.53, 1.01, 46.39], [-5.32, 2.14, 44.41], [-7.05, 7.03, 44.41], [-5.32, 5.81, 42.32], [-3.59, 0.92, 42.32], [-5.32, 2.14, 40.23], [-7.05, 7.03, 40.23], [-5.32, 5.81, 38.14], [-3.59, 0.92, 38.14], [-5.32, 2.14, 36.06], [-7.05, 7.03, 36.06], [-5.27, 5.91, 34.04], [-3.62, 0.83, 34.06], [-5.28, 2.34, 31.89], [-7.06, 7.16, 31.68], [-5.24, 6.16, 29.9], [-3.69, 1.01, 29.92], [-8.71, 1.01, 50.63], [-7.18, 3.18, 50.55], [-8.81, 4.54, 48.72], [-0.19, 2.06, 48.8], [-8.84, 0.83, 46.42], [-6.99, 3.45, 46.39], [-8.78, 4.59, 44.41], [-0.14, 2.14, 44.41], [-8.78, 0.92, 42.32], [-7.05, 3.36, 42.32], [-8.78, 4.59, 40.23], [-0.14, 2.14, 40.23], [-8.78, 0.92, 38.14], [-7.05, 3.36, 38.14], [-8.78, 4.59, 36.06], [-0.14, 2.14, 36.06], [-8.75, 1.03, 34.01], [-7.1, 3.32, 34.08], [-8.85, 4.68, 31.84], [-10.34, 2.13, 31.89], [-8.71, 1.27, 29.91], [-7.07, 3.4, 30.06], [-1.8, 3.46, 50.63], [-0.27, 5.63, 50.55], [-1.9, 6.99, 48.72], [-3.64, 4.51, 48.8], [-1.93, 3.28, 46.42], [-0.07, 5.9, 46.39], [-1.86, 7.03, 44.41], [-3.59, 4.59, 44.41], [-1.86, 3.36, 42.32], [-0.14, 5.81, 42.32], [-1.86, 7.03, 40.23], [-3.59, 4.59, 40.23], [-1.86, 3.36, 38.14], [-0.14, 5.81, 38.14], [-1.86, 7.03, 36.06], [-3.59, 4.59, 36.06], [-1.81, 3.42, 34.0], [-0.25, 5.74, 34.04], [-1.78, 7.08, 31.78], [-3.62, 4.73, 31.56], [-1.97, 3.4, 29.36], [-0.17, 5.73, 29.86]], "largest_force_eV_per_A": 0.031}, "notes_on_the_results": {"warnings": ["K₃AuO's bare levels, and so the dipole, are those of its partly filled plane, and may be far from a real surface's. So may the line-up, where the crystals hardly bond.", "Spin–orbit coupling may close or invert PbS's gap, so its edges may be out by a few tenths of an eV.", "The joined cell has rearranged, moving an atom of K in K₃AuO by 1.3 Å, and another search could end elsewhere.", "The comparison with measurements had no search of the whole zone, and took every spin–orbit shift from r²SCAN, so it doesn't test how the edges of PbS are found here."]}, "run_times": ["structure search with the learned potential PET-MAD and D3 (126 atoms): 314 s on 16 vCPUs (AMD EPYC).", "r²SCAN+rVV10 potentials and edges of a bulk crystal in our DFT code, 2 runs (2 to 5 atoms): 5 s each on 16 vCPUs (AMD EPYC).", "HSE06 band edges of a bulk crystal in our DFT code, 2 runs (2 to 5 atoms): 5 to 8 s each on 16 vCPUs (AMD EPYC).", "r²SCAN+rVV10 relaxation of a slab in our DFT code, 3 runs (60 to 126 atoms): 94 to 220 s each on 16 vCPUs (Intel Xeon).", "r²SCAN+rVV10 single point of a slab in our DFT code, 3 runs (60 to 126 atoms): 31 to 177 s each on 16 vCPUs (AMD EPYC, Intel Xeon).", "HSE06 band edges of K₃AuO, at listed points and over the zone, in our DFT code (5 atoms): 10 s on 16 vCPUs (AMD EPYC).", "HSE06 band edges of PbS, at listed points and over the zone, in our DFT code (2 atoms): 9 s on 16 vCPUs (AMD EPYC).", "HSE06 band edges of PbS over the zone, without and with spin–orbit coupling, each started from r²SCAN, in our DFT code (2 atoms): 54 s on 16 vCPUs (Intel Xeon)."]}